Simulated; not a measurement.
{"formula": "BeAs2", "space_group": "C2/c", "property": "lattice thermal conductivity", "of": {"temperature_K": 300}, "method": {"name": "the phonons' Boltzmann equation with three-phonon, four-phonon and isotope scattering, and wave-like tunnelling between branches, on forces from r²SCAN", "program": "The DFT code, phono3py 4.13 and FourPhonon 1.3, with our own scripts for the force constants", "known_error": "In our test of r²SCAN near 300 K on 44 crystals that are bonded in three dimensions, it lay typically 13% above single crystals' measured values and 50% above polycrystals', and one in ten was off by a factor of 2."}, "notes": ["The conductivity is a mean over directions, for the perfect lattice as it is at 0 K, whether or not that survives to this temperature.", "The force constants were fitted to the forces in 70 randomly displaced supercells, with Born charges found by perturbation theory with r²SCAN.", "The strongest bonds set the cubic forces' share, which says little of a loosely held atom.", "The carriers' medians are weighted by the heat that each mode carries, and that of the free path needn't be the product of the other two. These medians follow whichever modes still carry the heat, so more scattering can raise them.", "Branches are counted from the lowest at each wavevector.", "The phonons' mesh has 250 wavevectors, and a listed mode's share of the heat is that of all its equivalent wavevectors together. The modes nearest Γ also stand for the longer waves that the mesh misses, so their shares, and those of the lowest frequencies, depend on the mesh.", "The grains' walls are taken to scatter every phonon. The values by axis within one grain include tunnelling.", "An element's sites are numbered in the order in which the structure lists them.", "Wavevectors q are in the reciprocal axes of the conventional cell."], "structure": {"cell": {"a": 10.694, "b": 10.692, "c": 8.369, "beta": 108.61}, "sites": [["Be", "8f", 0.0826, 0.1862, 0.0755], ["Be", "8f", 0.17, 0.4389, 0.4242], ["As", "4e", 0, 0.0746, 0.25], ["As", "4e", 0, 0.5503, 0.25], ["As", "8f", 0.0798, 0.3125, 0.5705], ["As", "8f", 0.1691, 0.0627, 0.9273], ["As", "8f", 0.2381, 0.3122, 0.2504]], "relaxed_in": "r²SCAN", "starting_structure": "a guess, made by putting other elements into another crystal's structure, and relaxing or resizing it with learned potentials"}, "values": {"conductivity_W_per_m_K": 45, "conductivity_by_axis_W_per_m_K": {"a": 48, "b": 46, "c": 41}, "principal_conductivities_W_per_m_K": [40, 46, 48], "isotopically_pure_conductivity_W_per_m_K": 45, "conductivity_in_100_nm_grains_W_per_m_K": 13, "conductivity_by_axis_within_one_100_nm_grain_W_per_m_K": {"a": 16, "b": 14, "c": 10}, "frequency_below_which_heat_is_carried_in_100_nm_grains_cm-1": {"50%": 97, "90%": 194}, "percent_of_heat_by_the_lowest_three_branches_in_100_nm_grains": 35, "lattice_thermal_diffusivity_mm2_per_s": 25, "isochoric_heat_capacity_MJ_per_m3_K": 1.81, "heat_carriers": {"median_free_path_nm": 420, "median_speed_km_per_s": 2.9, "median_lifetime_ps": 130, "percent_of_heat_capacity_that_carries_half_the_heat": 1.1}, "frequency_below_which_heat_is_carried_cm-1": {"50%": 60, "90%": 141}, "percent_of_heat_by_frequency_cm-1": {"0 to 40": 22, "40 to 60": 29, "60 to 80": 20, "80 to 100": 10, "100 to 120": 6, "120 to 140": 4, "140 to 160": 4, "160 to 180": 2, "over 180": 5}, "percent_of_heat_by_branch": {"1": 32, "2": 18, "3": 21, "4": 3, "5": 2, "6": 2, "7 to 72": 24}, "modes_that_carry_the_most_heat": [{"branch": 3, "at": "q = (0, 1/5, 0)", "equivalent_wavevectors": 2, "frequency_cm-1": 34, "speed_km_per_s": 5.3, "lifetime_ps": 450, "percent_of_heat": 3.3}, {"branch": 3, "at": "q = (0, 0, 1/5)", "equivalent_wavevectors": 2, "frequency_cm-1": 44, "speed_km_per_s": 5.2, "lifetime_ps": 310, "percent_of_heat": 2.9}, {"branch": 1, "at": "q = (0, 1/5, 1/5)", "equivalent_wavevectors": 4, "frequency_cm-1": 31, "speed_km_per_s": 3.0, "lifetime_ps": 550, "percent_of_heat": 2.7}, {"branch": 1, "at": "q = (1/5, 1/5, 0)", "equivalent_wavevectors": 4, "frequency_cm-1": 28, "speed_km_per_s": 3.0, "lifetime_ps": 620, "percent_of_heat": 2.6}, {"branch": 1, "at": "q = (1/5, 0, −1/5)", "equivalent_wavevectors": 2, "frequency_cm-1": 26, "speed_km_per_s": 2.9, "lifetime_ps": 920, "percent_of_heat": 2.5}, {"branch": 3, "at": "q = (1/5, 0, 0)", "equivalent_wavevectors": 2, "frequency_cm-1": 37, "speed_km_per_s": 5.5, "lifetime_ps": 250, "percent_of_heat": 2.1}, {"branch": 3, "at": "q = (1/5, 1/5, 0)", "equivalent_wavevectors": 4, "frequency_cm-1": 53, "speed_km_per_s": 5.5, "lifetime_ps": 140, "percent_of_heat": 2.0}, {"branch": 3, "at": "q = (0, 1/5, 1/5)", "equivalent_wavevectors": 4, "frequency_cm-1": 59, "speed_km_per_s": 5.2, "lifetime_ps": 130, "percent_of_heat": 2.0}], "heat_capacity_weighted_anharmonic_linewidth_percent_of_frequency": 0.27, "cubic_forces_at_classical_thermal_displacements_percent_of_harmonic": 15, "four_phonon_percent_of_heat_carrying_phonons_scattering": 6, "tunnelling_percent_of_conductivity": 0}, "ground_state": {"method": "r²SCAN", "program": "dft", "energy_above_hull_meV_per_atom": 0, "magnetic_order": "none"}, "notes_on_the_results": {"notes": ["The direction of the lowest principal value lies 1° from the normal to a and b.", "The conductivity would be 7% higher without four-phonon scattering, and 1% lower in the relaxation-time approximation.", "Our own correction for the longest sound waves, which phono3py's mesh samples poorly, gives 14% of the conductivity.", "By the fitted force constants, the lowest optical mode at Γ is 75 cm⁻¹, with 98% of its kinetic energy on As (35% on As3 and 27% on As5); and the lowest mode of the waves that double the cell, at q = (1/2, 1/2, 0), is 61 cm⁻¹, with 96% of its kinetic energy on As (34% on As4 and 26% on As5). A mode can be low because its atoms are heavy, so these shares needn't show which atom is held most loosely.", "A separate calculation of its harmonic spectrum, by frozen waves, found no imaginary mode at its own wavevectors.", "The remaining notes are on the crystal's structure and ground state.", "At its size, the gap in r²SCAN is typically 20 to 40% too narrow, by our tests, and can be under half the real one."]}, "run_times": {"this_property": ["Drawing of randomly displaced supercells: 2 s on 4 vCPUs (AMD EPYC).", "r²SCAN single point, 74 runs: from 10 s (72 atoms, 6 k-points) to 77 s (120 atoms, 9 k-points) on 16 vCPUs (AMD EPYC), summing to 32 min.", "r²SCAN DFPT permittivity and Born charges with their ground state (24 atoms, 100 k-points, further k-points of its own for the field's response): 4.5 min on 16 vCPUs (AMD EPYC).", "phono3py and FourPhonon, phonon Boltzmann transport with three-phonon scattering and randomly sampled four-phonon processes, after a fit of force constants to given forces (24 atoms, 250 three-phonon q-points): 5.9 min on 16 vCPUs (Intel Xeon).", "Together these used 11 vCPU-hours."]}}